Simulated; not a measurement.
{"property": "local vibrational modes of a defect", "host": "wurtzite AlN", "formula": "AlN", "defect": "Si on a site of Al", "symbol": "Si_Al", "charge": "-1", "space_group_of_the_host": "P6_3mc", "series": ["Local modes of an atom on a site of Al in wurtzite AlN", "Local modes of Si_Al in wurtzite AlN, by charge", "Local modes of Si_Al(-1) across hosts"], "method": "Every value is calculated by DFT, and not measured, in the plane-wave PAW program VASP 6.6.1, and is in the meta-GGA r²SCAN unless it's under another method's name. The cell has 72 sites, on the lattice of r²SCAN in our DFT code, with one mean-value k-point, a cutoff of 500 eV and the PAW files Al, N_GW_new and Si. Its charge has a uniform background, and its forces no correction for that. Each run began with a rough one in PBEsol, from neutral atoms, whose mismatch in charge can set off a BRMIX warning there. The form and spin that it starts from were the lowest at this charge in HSE06, in a search of many sites, shapes and spins in our DFT code, on an earlier build, in which this charge is stable for some Fermi levels. That leaves out states whose carrier spreads into the host's bands. Such a search misses a lower form in about 4% of cases. r²SCAN relaxed that start, and moved the light atom (Si#1) by ±0.02 Å along three axes. The other force constants began as the perfect supercell's in r²SCAN, with guessed springs for new bonds. Those that a local mode needs were then calculated, by further moves along it, until at least 95% of it lay along calculated moves. That analysis is by our own code. To compare methods, the screened hybrid HSE06 and the GGAs PBEsol and RPBE were each set to relax the defect in that cell, and to move one light atom there along its stiffest axis. All keep that one lattice. Each method's own would change its values. There is no dispersion term, spin–orbit coupling, temperature or zero-point expansion of the lattice.", "lab_check": "For modes of heavier atoms, r²SCAN passed a check against 45 measured lines in semiconductors, with none in an oxide. It found no mode for one. Its harmonic values of the rest were 2.0% off on average and 9% at worst, and its changes between defects in one host were 8% off, with the right sign in 269 of the 270 that were over 3%. HSE06 was about 2% off, and PBEsol and RPBE 3 to 4% too low. Over both H and heavier atoms, 45 isotope shifts were 4.6% off. Most of the measured lines were read in abstracts, reviews and tables, and no mode in a gap of the host's bands was among them.", "known_error": "In 95 defects in oxides, nitrides and other crystals with wide gaps, a cell of about twice this size changed local modes by 0.5% on average and 2.6% at most, but for one that relaxed otherwise. A 2×2×2 k-mesh changed those of about 120 defects by 0.2% on average and 3% at most. Harder PAW files at 950 eV changed 115 defects' modes by 0.5% on average and 7% at most. Moving every atom changed three defects' by at most 0.2%. A mode near a band's edge can count as local in one cell and not in another, and one can be missed if it's weakly localised, above all in a gap, or if it lies mostly on a displaced neighbour. Under 1,000 cm⁻¹ HSE06's values, which come from its forces, are now and then rough. ", "definitions": "A local mode here lies outside the perfect crystal's phonon bands (over 1% above their top, or in a gap and 2.5% clear of them), and has at least 30% of its kinetic energy on the light atoms and their neighbours. The defect's other atoms may have modes of their own, which are given apart, and only where they were calculated and lie over 2% above the bands. The point group is that of the atoms within about 3 Å of the defect, to 0.05 Å. Modes that it makes degenerate are given as one, at their mean, since the cell's shape and its k-points can split them, and can lower the point group too. Wavenumbers are harmonic unless they're called anharmonic, and are for each element's commonest isotope. Whether a mode shows in infrared absorption or Raman scattering isn't calculated. A light atom's force constants and own wavenumbers are with every other atom held, along its three principal axes, and aren't lines of a spectrum. Its quartiles are those of the wavenumbers among which its kinetic energy along that axis is shared once all atoms move. Inside the host's bands these are rough, since they rest mostly on the perfect crystal's force constants, and are no sharp lines. A small v is a vacancy.", "notes": ["In the search this charge was stable over less than 0.15 eV of Fermi levels in HSE06 and not stable in r²SCAN, so it may not occur in equilibrium."], "structure_in_r²SCAN": {"shape": "One Si lies 0.64 Å from a 4-fold site of Al, with 3 N at 1.80 to 1.82 Å and 2 Al at 2.45 to 2.46 Å.", "point_group": "Cs", "atoms_Å": {"Si#1": "0.000 0.000 0.000", "N#2": "0.960 -1.280 -0.834", "N#3": "-0.632 1.470 -0.834", "N#4": "-0.524 -0.302 1.712", "Al#5": "1.065 2.208 -0.117", "Al#6": "2.447 -0.178 -0.119"}, "largest_force_left_eV/Å": 0.008}, "electrons_in_r²SCAN": {"net_spin_μB": 0, "least_gap_within_one_spin_at_the_k_point_eV": 2.33, "energies_of_other_net_spins_above_it_unrelaxed_eV": {"2 μB": 2.39}}, "top_of_the_host's_phonon_bands_in_r²SCAN": "898 cm⁻¹, from the force constants of a perfect cell of 160 sites. Those lack the long-range field of the longest longitudinal optical waves, which may lie higher, or in a gap. Without that field a gap among the optical bands can also close, and a mode in it then isn't listed.", "local_modes": "In r²SCAN none was found about Si#1, whose motion is shared among the host's own modes, or only weakly localised.", "light_atoms_in_r²SCAN": [{"atom": "Si#1", "neighbours_Å": {"N#2": 1.804, "N#3": 1.804, "N#4": 1.815, "Al#5": 2.454, "Al#6": 2.457}, "principal_axes": [{"axis": "-0.51 0.86 0.01", "force_constant_eV/Å²": 29.5, "own_wavenumber_cm⁻¹": 536, "quartiles_cm⁻¹": [330, 440, 580]}, {"axis": "0.34 0.21 -0.92", "force_constant_eV/Å²": 27.4, "own_wavenumber_cm⁻¹": 516, "quartiles_cm⁻¹": [300, 440, 590]}, {"axis": "0.79 0.46 0.40", "force_constant_eV/Å²": 14.5, "own_wavenumber_cm⁻¹": 375, "quartiles_cm⁻¹": [130, 290, 460]}]}], "own_wavenumber_of_Si#1_along_its_stiffest_axis": {"by_method_cm⁻¹": {"r²SCAN": 536, "HSE06": 543, "PBEsol": 511, "RPBE": 514}, "methods'_range_as_%_of_their_mean": 6.2}, "bonds_by_method_Å": {"mean from Si#1 to N#2, N#3 and N#4": {"r²SCAN": 1.808, "HSE06": 1.803, "PBEsol": 1.825, "RPBE": 1.826}}, "host_crystal": {"primitive_cell_Å": ["3.1071 0.0000 0.0000", "-1.5536 2.6908 0.0000", "0.0000 0.0000 4.9789"], "supercell_matrices": {"72 sites": [[-3, -1, -1], [3, 1, -1], [0, -3, 1]]}}, "run_times": ["r²SCAN relaxation, force constants and local modes, in VASP, in the small cell (72 atoms): 1,125 s on 16 vCPUs (Intel Xeon).", "HSE06 relaxation and displacements, in VASP, in the small cell (72 atoms): 455 s on 16 vCPUs (AMD EPYC).", "PBEsol relaxation and displacements, in VASP, in the small cell (72 atoms): 175 s on 16 vCPUs (AMD EPYC).", "RPBE relaxation and displacements, in VASP, in the small cell (72 atoms): 196 s on 16 vCPUs (AMD EPYC).", "r²SCAN single point at another spin, in VASP, in the small cell (72 atoms): 143 s on 16 vCPUs (Intel Xeon)."]}